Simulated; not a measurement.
{"formula": "Nb6W5Mn", "space_group": "Immm", "property": "plasma frequency and Fermi velocity", "method": {"name": "r²SCAN", "program": "The DFT code and BoltzTraP2 26.3.1", "known_error": "In our tests on 28 metals, its plasma frequencies missed the measured ones by 13% in the median and were mostly too high, most of all in the magnets Fe and FeSn, at 1.7 and 2.6 times the measured."}, "notes": ["BoltzTraP2 interpolated the bands from 4410 irreducible k-points. The sums over the Fermi surface are at 300 K, without spin–orbit coupling. The plasma frequency is Drude's, unscreened. All electrons are taken to have one mean free path λ, which isn't calculated. Correlations that make electrons heavier are left out.", "These are the figures of the magnetic order that is given, and can change much with that order.", "The remaining notes are on the crystal's structure and ground state.", "r²SCAN can give a metal moments that are too large, or that the real one lacks, and can choose the wrong order."], "structure": {"cell": {"a": 4.548, "b": 6.428, "c": 13.681}, "sites": [["Nb", "4g", 0, 0.2478, 0], ["Nb", "8l", 0, 0.2511, 0.3327], ["W", "2b", 0, 0.5, 0.5], ["W", "4i", 0, 0, 0.1669], ["W", "4j", 0.5, 0, 0.3358], ["Mn", "2c", 0.5, 0.5, 0]], "relaxed_in": "r²SCAN", "starting_structure": "a guess, made by putting other elements into a known structure and scaling its cell"}, "values": {"plasma_frequency_eV": 4.69, "rms_fermi_velocity_1e5_m_per_s": 4.84, "resistivity_times_mean_free_path_1e-16_ohm_m2": 11.9, "lowest_plasma_frequency_eV": 3.43, "highest_plasma_frequency_eV": 5.8, "resistivity_times_mean_free_path_along_best_axis_1e-16_ohm_m2": 8.25, "resistivity_times_mean_free_path_along_worst_axis_1e-16_ohm_m2": 20.2}, "ground_state": {"method": "r²SCAN", "program": "dft", "energy_above_hull_meV_per_atom": 50, "magnetic_order": "antiferromagnetic"}, "notes_on_the_results": {"notes": ["The plasma frequency is 5.80 eV along b, 4.54 along a and 3.43 along c, with a root mean square of 4.69. On their own k-mesh, these sums have 0.60 states per eV and atom at the Fermi level.", "The resistivity times λ is 8.25 × 10⁻¹⁶ Ω m² along b, 12.2 along a and 20.2 along c, with a harmonic mean of 11.9."]}, "run_times": {"this_property": ["r²SCAN single point with band energies, 37 runs (24 atoms, 216 k-points, spin-polarised): from 68 s (bands at 160 k-points) to 3.6 min (bands at 294 k-points) on 16 vCPUs (AMD EPYC), summing to 69 min.", "BoltzTraP2, band interpolation and Boltzmann transport, 5 runs (24 atoms, 36 bands): from 5 s (48 irreducible k-points) to 21 s (1,650 irreducible k-points) on 4 vCPUs (AMD EPYC), summing to 48 s.", "BoltzTraP2, band interpolation and Boltzmann transport (24 atoms, 36 bands, 4,410 irreducible k-points): 95 s on 32 vCPUs (AMD EPYC).", "Together these used 19 vCPU-hours."]}}